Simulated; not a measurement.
{"property": "cleavage with guests", "host": "Fe", "host_structure": "bcc", "plane": "(1 1 0)", "guest": "Sb on Fe sites", "coverage": "4.55 per nm², which is 1 in 4 of the plane's own cells", "series": ["The cleavage of bcc Fe on (1 1 0), with guests on Fe sites, 1 in 4 cells", "The cleavage of bcc Fe on (1 1 0), with Sb on Fe sites"], "definition": "The guests lie in an ordered sheet at the cut. The work of separation is the energy to part the crystal at a cut, per unit area, and so is the sum of the two new faces' energies. The rigid one moves the two sides apart with no atom relaxed, and the traction is its slope with the opening. The relaxed work's change for each guest is the guest's energy on the new face less that in the crystal, which is the segregation energy in Rice and Wang's theory of embrittlement. A negative one weakens the crystal. The number of guests is fixed, as in a fast fracture, and every cell is neutral. The relaxed work takes them from their lowest form in the crystal to their lowest on a face, and the rigid one parts the crystal as it has relaxed around them. The rigid values are those of one cut. The cut one layer further along, or one that leaves the guests on the other half, can be weaker. Other defects of the same atoms in the crystal, such as an interstitial guest beside a vacancy, weren't searched, and may be lower. The z axis is the plane's normal, so a slab's upper face is (1 1 0).", "method": "PBEsol in VASP 6.6.1 (a patched build), on 28 sites that are 13.8 Å thick, in a cell of 4.83 × 4.83 Å at 109°, with about 12.5 Å of vacuum once they're apart. The learned potential PET-OMat ranked the plane's cuts, of which PBEsol's lowest was taken, and searched the clean faces for a reconstruction in this cell. It then relaxed the guest from the faces' outermost Fe sites, and from each sort of Fe site in the crystal, in 22 relaxations. PBEsol relaxed the lowest forms, and every value and structure here is DFT's. In the crystal the plane's lattice and the cell's lean were held, and its height relaxed on the coarser mesh, so the traction at no opening isn't quite zero. The guest was given no moment of its own in its relaxations. Proposed forms in which a layer peels off, or a whole dense plane of a clean face slides onto other sites, were left out, since in a metastable crystal they begin another phase. The slab's middle, with 4 of its atoms, was held as in the crystal. The rest was relaxed on 32 k-points, and the energy is on 100 k-points, with Methfessel–Paxton smearing of 0.16 eV and, where its faces differ, a dipole correction. A relaxation had that only if the slab has a gap and its two vacuum levels differ by over 1 eV. The closed cell has the same points in the plane, and its cut was opened by lengthening its third vector, with fewer points along that as it opens, which can move the curve's tail by up to 3% of the work. All values are from plane waves to 600 eV and the PAW datasets Fe_sv_GW and Sb_d_GW. Stresses were corrected for the basis's Pulay stress. The runs had collinear spin, from a ferromagnetic start. r²SCAN, RPBE and r²SCAN+rVV10 repeated the key energies, and the traction at PBEsol's peak, as single points on its structures, strained to their own lattices, but for r²SCAN+rVV10, which is on r²SCAN's. The other functionals had the starting moments of PBEsol's magnetic states, and tried no others. Bader's charges are from critic2. Neighbours are listed out to 2.95 Å, or to 1.22 times the nearest one's distance if that is more, and gaps are those on the k-mesh. There is no spin–orbit coupling, zero-point motion or temperature.", "known_errors": "On the cases calculated so far, the main method missed its check against published measurements, most of them taken from abstracts or at second hand: against solutes' measured enthalpies of segregation to elements' surfaces, the sign was right in 63 of 69. The size was off by 85% (0.33 eV) at the median of 30, and typically 1.7 times the measured one, and the order was right in 87% of the pairs whose measurements differ by over 30%. In a few tests, a finer k-mesh, a thicker slab or single points in a second code, our DFT code, moved a guest's change in the relaxed work by about 0.01 eV, or under 1% of its cell's work. A harder search of 9 random cases moved none by over 0.01 eV. Those forms are included, but a face, or a guest on a site, may have a lower one too. The changes in the rigid work and the traction depend far more on the guest's form, and on how it lies to the cut: with N in AlN, two equally low forms give the first as 0.0 and −1.0 eV. r²SCAN overstates ferromagnetic metals' moments, so PBEsol is the main method here.", "change_in_the_relaxed_work_eV_per_guest": {"PBEsol": -2.58, "r2SCAN": -2.3, "RPBE": -2.29, "r2SCAN+rVV10": -2.28}, "agreement_on_that_change": "The methods agree on the sign. They span 0.3 eV, or 13% of their mean size.", "change_in_the_relaxed_work_percent": {"PBEsol": -32.0, "r2SCAN": -31.2, "RPBE": -35.9, "r2SCAN+rVV10": -27.6}, "change_in_the_rigid_work_eV_per_guest": {"PBEsol": -1.81, "r2SCAN": -1.59, "RPBE": -1.62, "r2SCAN+rVV10": -1.6}, "change_in_the_peak_traction_percent": {"PBEsol": -19.9, "r2SCAN": -15.6, "RPBE": -19.6, "r2SCAN+rVV10": -15.0}, "agreement_on_the_traction's_change": "The methods agree on the sign. They span 4.9 percentage points, or 28% of their mean size.", "relaxed_work_of_separation_J_per_m2": {"with_guests": {"PBEsol": 4.01, "r2SCAN": 3.5, "RPBE": 2.83, "r2SCAN+rVV10": 4.13}, "clean": {"PBEsol": 5.89, "r2SCAN": 5.09, "RPBE": 4.42, "r2SCAN+rVV10": 5.71}}, "peak_traction_GPa": {"with_guests": {"PBEsol": 32.4, "r2SCAN": 27.9, "RPBE": 24.3, "r2SCAN+rVV10": 29.7}, "clean": {"PBEsol": 40.4, "r2SCAN": 33.1, "RPBE": 30.2, "r2SCAN+rVV10": 34.9}}, "cut": {"bonds_broken_in_the_cell": "8 Fe–Fe of 2.41 Å, 8 Fe–Fe of 2.79 Å", "outermost_atoms": "4 Fe on both faces", "gap_between_its_atomic_planes_ang": 1.97}, "perfect_crystal_PBEsol": {"space_group": "Im-3m (229)", "conventional_cell_to_which_the_indices_refer": {"a_ang": 2.788}, "atoms": [{"element": "Fe", "neighbours_ang": "8 Fe at 2.415, 6 Fe at 2.788", "bader_charge_e": 0.0, "moment_muB": 2.11}]}, "guest_in_the_crystal_PBEsol": {"distance_from_the_cut's_middle_ang": 1.04, "neighbours_ang": "4 Fe at 2.415, 4 Fe at 2.553, 2 Fe at 2.788, 4 Fe at 2.844", "bader_charge_e": 0.1, "moment_muB": -0.09, "expansion_along_the_normal_ang": 0.22, "starts_on_the_coarser_mesh": [{"start": "one of the search's", "ended": "as the one given"}], "structure": {"cell_ang": [[4.829, 0.0, 0.0], [-1.61, 4.553, 0.0], [-0.805, -1.138, 14.02]], "atoms_ang": ["Fe 0.827 1.170 1.112", "Fe 1.610 2.277 3.052", "Fe 2.416 3.417 5.030", "Fe 3.218 4.551 6.987", "Fe 4.024 5.691 8.965", "Fe 4.807 6.798 10.906", "Fe -0.003 3.417 1.051", "Fe 0.805 4.553 3.050", "Fe 1.607 5.693 5.018", "Fe 2.417 6.827 6.999", "Fe 3.219 7.968 8.968", "Fe 4.027 9.103 10.966", "Fe 4.829 10.244 13.019", "Fe 3.222 1.136 1.051", "Fe 4.024 2.277 3.050", "Fe 4.832 3.413 5.018", "Fe 5.631 4.554 6.999", "Fe 6.439 5.691 8.968", "Fe 7.240 6.831 10.966", "Fe 8.048 7.967 13.019", "Fe 2.392 3.383 1.111", "Fe 3.219 4.553 3.050", "Fe 4.023 5.689 5.029", "Fe 4.831 6.832 6.989", "Fe 5.634 7.967 8.967", "Fe 6.461 9.137 10.906", "Fe 7.244 10.244 13.019", "Sb 5.634 7.967 13.019"]}}, "guest_on_a_face_PBEsol": {"face": "upper", "height_over_the_host's_outermost_atom_ang": 0.72, "neighbours_ang": "4 Fe at 2.544, 2 Fe at 2.881, 2 Fe at 2.988", "bader_charge_e": -0.07, "moment_muB": -0.05, "work_function_eV": {"upper_face": 4.41, "lower_face": 4.96}, "moment_muB_per_cell": 58.69, "starts_on_the_coarser_mesh": [{"start": "one of the search's", "ended": "as the one given"}], "structure": {"cell_ang": [[4.829, 0.0, 0.0], [-1.61, 4.553, 0.0], [0.0, 0.0, 24.3]], "atoms_ang": ["Fe 0.803 1.138 6.272", "Fe 1.608 2.276 8.235", "Fe 2.413 3.414 10.203", "Fe 3.218 4.553 12.164", "Fe 4.023 5.691 14.148", "Fe 4.840 6.847 16.134", "Fe -0.001 3.414 6.274", "Fe 0.804 4.552 8.227", "Fe 1.608 5.691 10.204", "Fe 2.413 6.829 12.164", "Fe 3.218 7.967 14.122", "Fe 4.021 9.107 16.084", "Fe 4.828 10.244 17.987", "Fe 3.218 1.138 6.274", "Fe 4.022 2.276 8.227", "Fe 4.828 3.414 10.204", "Fe 5.632 4.553 12.164", "Fe 6.437 5.691 14.122", "Fe 7.244 6.828 16.084", "Fe 8.047 7.967 17.987", "Fe 2.413 3.414 6.269", "Fe 3.218 4.552 8.235", "Fe 4.023 5.691 10.204", "Fe 4.828 6.829 12.164", "Fe 5.632 7.967 14.132", "Fe 6.425 9.087 16.134", "Fe 7.242 10.244 18.063", "Sb 5.632 7.967 18.788"]}}, "clean_slab_PBEsol": {"work_function_eV": 4.96, "moment_muB_per_cell": 61.67, "largest_move_from_the_crystal's_sites_ang": 0.02}, "rigid_opening_with_guests_PBEsol": {"columns": ["opening_ang", "energy_J_per_m2", "traction_GPa", "largest_moment_muB"], "rows": ["0 | 0.0 | 0.42 | 2.35", "0.25 | 0.387 | 25.9 | 2.44", "0.45 | 0.984 | 32.1 | 2.49", "0.51 | 1.178 | 32.4 | 2.51", "0.65 | 1.629 | 31.4 | 2.53", "0.9 | 2.361 | 26.4 | 2.56", "1.4 | 3.409 | 15.5 | 2.57", "2.2 | 4.195 | 5.4 | 2.57", "apart | 4.575 | – | 2.56"]}, "rigid_opening_clean_PBEsol": {"columns": ["opening_ang", "energy_J_per_m2", "traction_GPa", "largest_moment_muB"], "rows": ["0 | 0.0 | 0.29 | 2.11", "0.25 | 0.443 | 30.4 | 2.24", "0.45 | 1.163 | 39.3 | 2.31", "0.56 | 1.605 | 40.4 | 2.34", "0.65 | 1.967 | 39.9 | 2.36", "0.9 | 2.915 | 34.7 | 2.41", "1.4 | 4.304 | 20.9 | 2.45", "2.2 | 5.369 | 7.44 | 2.46", "apart | 5.894 | – | 2.43"]}, "run_times": ["PBEsol relaxation of the crystal, in VASP (1 atoms): 169 s on 16 vCPUs (AMD EPYC).", "a search of cuts and their faces on the learned potential PET-OMat (7 atoms): 67 s on 16 vCPUs (AMD EPYC).", "PBEsol relaxation of a slab, in VASP (7 atoms): 270 s on 16 vCPUs (AMD EPYC).", "PBEsol relaxation of a slab, from a shake, in VASP (7 atoms): 557 s on 16 vCPUs (AMD EPYC).", "a search of faces in a wider cell on the learned potential PET-OMat (28 atoms): 233 s on 16 vCPUs (AMD EPYC).", "PBEsol relaxation of a slab, in VASP, 2 runs (28 atoms): 2,000 to 4,420 s each on 32 vCPUs (AMD EPYC).", "PBEsol relaxation of a slab, from a shake, in VASP (28 atoms): 5,585 s on 32 vCPUs (AMD EPYC).", "a search of a guest's sites on the learned potential PET-OMat (28 atoms): 48 s on 16 vCPUs (AMD EPYC).", "PBEsol single point of the closed cell, in VASP, 3 runs (28 atoms): 568 to 3,948 s each on 32 vCPUs (AMD EPYC, Intel Xeon).", "PBEsol single point of a slab, in VASP, 4 runs (28 atoms): 3,114 to 5,116 s each on 32 vCPUs (AMD EPYC, Intel Xeon).", "PBEsol single point of a partly opened cut, in VASP, 14 runs (28 atoms): 2,906 to 5,931 s each on 32 vCPUs (AMD EPYC, Intel Xeon).", "r²SCAN relaxation of the crystal, in VASP (1 atoms): 167 s on 16 vCPUs (AMD EPYC).", "r²SCAN single point of the closed cell, in VASP, 2 runs (28 atoms): 5,014 to 6,376 s each on 32 vCPUs (AMD EPYC, Intel Xeon).", "r²SCAN single point of a slab, in VASP, 4 runs (28 atoms): 3,963 to 12,771 s each on 32 vCPUs (AMD EPYC).", "r²SCAN single point of a partly opened cut, in VASP, 2 runs (28 atoms): 6,422 to 7,284 s each on 32 vCPUs (AMD EPYC, Intel Xeon).", "RPBE relaxation of the crystal, in VASP (1 atoms): 84 s on 16 vCPUs (AMD EPYC).", "RPBE single point of the closed cell, in VASP, 2 runs (28 atoms): 3,640 to 5,734 s each on 32 vCPUs (AMD EPYC).", "RPBE single point of a slab, in VASP, 4 runs (28 atoms): 3,108 to 5,768 s each on 32 vCPUs (AMD EPYC).", "RPBE single point of a partly opened cut, in VASP, 2 runs (28 atoms): 5,280 to 5,820 s each on 32 vCPUs (AMD EPYC).", "r²SCAN+rVV10 single point of the closed cell, in VASP, 2 runs (28 atoms): 4,925 to 12,920 s each on 32 vCPUs (AMD EPYC, Intel Xeon).", "r²SCAN+rVV10 single point of a slab, in VASP, 4 runs (28 atoms): 5,366 to 11,181 s each on 32 vCPUs (AMD EPYC, Intel Xeon).", "r²SCAN+rVV10 single point of a partly opened cut, in VASP, 2 runs (28 atoms): 8,282 to 11,442 s each on 32 vCPUs (AMD EPYC).", "PBEsol relaxation of the crystal with its guest, in VASP (28 atoms): 3,319 s on 32 vCPUs (AMD EPYC)."]}